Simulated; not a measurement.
{"formula": "Fr2In4O7", "space_group": "P-31m", "property": "relaxed structure and formation energy", "method": {"name": "r²SCAN", "program": "dft", "known_error": "On oxides and halides in our tests, it missed measured formation enthalpies by 0.07 eV per atom and volumes by 1% on average."}, "notes": ["A learned potential took the relaxation's first steps, and DFT finished it. No distortion of lower symmetry was looked for, except any that an order of spins or orbitals brings, so the crystal may be unstable against one.", "The values with spin–orbit coupling rest on a further run, with no atom moved. All the others leave it out.", "The hull is built from a list of measured and predicted phases of these elements, in the same method. Most of those were relaxed by a learned potential and then loosely by DFT, which in a few left the potential's cell as it was.", "A label such as In1 counts that element's sites, in the structure's order.", "Our list of phases has no other structure of this formula, so none was compared.", "Nearly all the compounds of Fr from which the hull is built are copies of like elements' compounds, so a missing competing phase is likelier than usual.", "Francium has no stable isotope, so this crystal is radioactive.", "The gap of an oxide of Zn, Cd, In or tetravalent Sn in r²SCAN is often half the real one."], "values": {"formation_energy_eV_per_atom": -1.672, "energy_above_hull_meV_per_atom": 48, "band_gap_eV": 1.85, "gap_is_direct": true, "least_direct_gap_eV": 1.85, "density_g_per_cm3": 7.77, "volume_Å3_per_atom": 16.73, "magnetic_order": "none", "formation_energy_with_spin_orbit_eV_per_atom": -1.673, "band_gap_with_spin_orbit_eV": 1.76, "least_direct_gap_with_spin_orbit_eV": 1.76, "dimensions_of_bonding": 3, "is_polar": false, "nearest_neighbours_Å": {"In–O": 2.08, "Fr–O": 3.2}, "neighbours": {"Fr": "9 O (6 at 3.20 and 3 at 3.34 Å) and 3 Fr at 3.34 Å", "In1": "6 O at 2.21 Å [InO₆ octahedron, angles 82 to 95°]", "In2": "4 O (1 at 2.08 and 3 at 2.09 Å) [InO₄ tetrahedron, angles 104 to 114°]", "O1": "2 In at 2.08 Å (180° apart) and 6 Fr at 3.34 Å", "O2": "3 In (1 at 2.09 and 2 at 2.21 Å) and 2 Fr at 3.20 Å"}, "shortest_distances_of_other_pairs_Å": {"In–In": 3.34, "Fr–In": 3.75}, "lowest_mixture_of_other_formulas": [{"formula": "FrIn3O5", "space_group": "Pnma", "share_of_atoms": 0.865, "formation_energy_eV_per_atom": -1.763, "structure_is_by_analogy": true}, {"formula": "Fr3InO3", "space_group": "P2_1/c", "share_of_atoms": 0.135, "formation_energy_eV_per_atom": -1.444, "structure_is_by_analogy": true}], "energy_above_that_mixture_meV_per_atom": 48}, "structure": {"cell": {"a": 5.785, "c": 7.503}, "sites": [["Fr", "2c", "1/3", "2/3", 0], ["In", "2d", "1/3", "2/3", 0.5], ["In", "2e", 0, 0, 0.2774], ["O", "1a", 0, 0, 0], ["O", "6k", 0.3504, 0, 0.3445]], "relaxed_in": "r²SCAN", "before_relaxation": {"source": "a guess, made by putting other elements into another crystal's structure, with its cell estimated from like compounds, by learned potentials and a fit to DFT's volumes", "space_group": "P-31m", "cell": {"a": 5.778, "c": 7.544}, "sites": [["Fr", "2c", "1/3", "2/3", 0], ["In", "2d", "1/3", "2/3", 0.5], ["In", "2e", 0, 0, 0.2766], ["O", "1a", 0, 0, 0], ["O", "6k", 0.3537, 0, 0.3406]]}}, "notes_on_the_results": {"notes": ["Through its 6 O, In1 shares edges with 3 In, and corners with 6 In (In–O–In 120°). Through its 4 O, In2 shares corners with 7 In (In–O–In 120 to 180°). That count leaves out Fr.", "The formation energy is relative to bcc Fr (a calculated form, as the solid has never been made), tetragonal In and O₂ molecules.", "The relaxed crystal is itself among the listed phases, one built by analogy with a form of Rb₂In₄O₇.", "No moments survive from a start with parallel spins.", "The band gap is direct, at Γ."]}, "run_times": {"relaxation_and_ground_state": ["The learned potential PET-MAD, first guess at the structure, which DFT may not use (13 atoms): 11 s on 4 vCPUs (AMD EPYC).", "r²SCAN single point, 3 runs (13 atoms): from 9 s (48 k-points) to 29 s (48 k-points, spin-polarised) on 4 vCPUs (Intel Xeon), summing to 62 s.", "r²SCAN relaxation (13 atoms, 48 k-points, 5 steps): 42 s on 4 vCPUs (Intel Xeon).", "r²SCAN single point with band energies, 2 runs (13 atoms, 48 k-points): 18 s (bands at 21 k-points) and 27 s (bands at 54 k-points) on 4 vCPUs (Intel Xeon).", "r²SCAN+SOC single point with band energies (13 atoms, 48 k-points, bands at 8 k-points): 24 s on 16 vCPUs (Intel Xeon).", "Together these used 17 vCPU-minutes."]}}